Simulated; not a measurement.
{"property": "ideal shear strength", "host": "InN", "host_structure": "wurtzite", "load": "shear on (1 0 -1 0) along [-1 2 -1 0]", "series": ["Ideal strengths of wurtzite InN", "The ideal strength of wurtzite crystals in shear on (1 0 -1 0) along [-1 2 -1 0]"], "definition": "The crystal's (1 0 -1 0) planes, whose normal is z, are sheared evenly towards [-1 2 -1 0], which is x, with its atoms and the other five stresses relaxed. The ideal strength is the first peak of the true stress against the engineering strain, along a path that keeps the cell's periodicity and the symmetry that the load leaves. It is an upper bound for a crystal with no defects, and real ones usually fail far below it.", "method": "r²SCAN, PBEsol and RPBE each relaxed the crystal and followed its own path, in VASP 6.6.1 (a patched build), in a cell of 4 atoms with 2,304 k-points and Gaussian smearing of 0.1 eV. All values are from plane waves to 600 eV and the PAW datasets In_d_GW and N_GW_new. Stresses were corrected for the basis's Pulay stress. An optimiser of ours relaxed whatever the load's symmetry leaves free, until what was left should change the stress by about 1% or 0.02 GPa, though a point, even the peak, can be some 6% high where the crystal is about to give way. The highest point was then nudged, within that symmetry, and relaxed again more tightly. A fall of under 2% or 0.03 GPa isn't counted as a peak. The peak is the highest calculated point, so its strain can be off by half a step, and its stress can be about 2% low. HSE06 is a single point at r²SCAN's peak, on 144 k-points. Its stress is the slope of its energy along that path, with r²SCAN's change to the finer mesh added, so it only estimates its own peak. The runs had no spin, and at the highest stress a start from parallel moments found no lower state. r²SCAN's path was tested near its highest stress, and further back if it was unstable there. The test took the phonons by finite displacements (Phonopy), at the 8 wavevectors of a supercell of 32 atoms with 64 k-points, and long waves in every direction from the elastic constants under that stress. It misses instabilities at other wavevectors, and any that has healed by that strain. Wavevectors are in the conventional cell's reciprocal vectors. Gaps are those on the k-mesh. There is no spin–orbit coupling, zero-point motion or temperature.", "known_errors": "On the cases calculated so far, the main method missed its check against published measurements, most of them taken from abstracts or at second hand: a crystal's lowest limit in shear differed from the stress at an indenter's first pop-in by 38% (1.9 GPa) at the median of 22 crystals, and was the higher in 12, and the order was right in 83% of the pairs whose measurements differ by over 30%. In a sample of cases, a finer k-mesh with less smearing moved most peaks by under 1%, but several metals' by up to 7%. Where a curve pauses, the mesh can also decide whether that pause counts as the first peak, and so change the value severalfold. Single points in a second code, our DFT code, on the same structures gave most peak stresses within 2%, and all over 1 GPa within 6%. Where PBEsol's peak was estimated in the same way as HSE06's, as a test, it missed that functional's own by 1% at the median, but by over 10% in a few cases.", "peak_stress_GPa": {"r2SCAN": 9.08, "PBEsol": 8.75, "RPBE": 8.95, "HSE06": 9.97}, "agreement": "The methods span 1.22 GPa, or 13% of their mean size.", "strain_at_the_peak_percent": {"r2SCAN": 24.5, "PBEsol": 24.5, "RPBE": 24.5}, "how_the_path_ends": {"r2SCAN, PBEsol and RPBE": "The stress passes through a smooth peak."}, "earlier_instability": "In r²SCAN no tested phonon or long wave is clearly unstable at a strain of 21.0%, where the stress is 98% of its highest.", "peak_stress_over_modulus_under_this_load_r2SCAN": 0.161, "unstrained_crystal": {"space_group": "P6_3mc (186)", "conventional_cell_to_which_the_indices_refer": {"r2SCAN": {"a_ang": 3.547, "c_ang": 5.722, "gamma": 120.0}, "PBEsol": {"a_ang": 3.536, "c_ang": 5.711, "gamma": 120.0}, "RPBE": {"a_ang": 3.61, "c_ang": 5.835, "gamma": 120.0}}, "modulus_under_this_load_from_the_elastic_constants_r2SCAN_GPa": 57, "the_same_from_a_parabola_through_the_path's_first_three_points_r2SCAN_GPa": 56, "structure_r2SCAN": {"cell_ang": [[-1.774, 0.0, 3.072], [3.547, 0.0, 0.0], [0.0, 5.722, 0.0]], "atoms_ang": ["In 1.774 -0.007 1.024", "In 0.000 2.854 2.048", "N 1.774 2.164 1.024", "N 0.000 5.025 2.048"]}}, "path_r2SCAN": {"columns": ["strain_percent", "stress_GPa", "energy_meV_per_atom", "volume_change_percent", "strain_along_z_percent", "the_In–N_bond_that_stretches_most_ang", "gap_eV"], "rows": ["0.0 | 0.0 | 0.0 | 0.0 | 0.0 | 2.161 | 0.0", "1.4 | 0.79 | 0.5 | 0.0 | 0.0 | 2.163 | 0.0", "3.5 | 1.97 | 3.4 | -0.1 | 0.1 | 2.165 | 0.0", "7.0 | 3.84 | 13.3 | -0.2 | 0.4 | 2.168 | 0.0", "10.5 | 5.55 | 29.5 | -0.5 | 0.8 | 2.173 | 0.0", "14.0 | 7.0 | 51.1 | -1.0 | 1.2 | 2.178 | 0.0", "17.5 | 8.14 | 77.3 | -1.5 | 1.8 | 2.183 | 0.0", "21.0 | 8.87 | 106.8 | -2.3 | 2.3 | 2.188 | 0.0", "24.5 | 9.08 | 138.1 | -3.4 | 2.8 | 2.193 | 0.0", "26.2 | 9.0 | 153.8 | -3.9 | 3.0 | 2.196 | 0.0", "28.0 | 8.68 | 169.1 | -4.6 | 3.2 | 2.198 | 0.0"]}, "tests_of_stability_r2SCAN": {"columns": ["strain_percent", "lowest_phonon", "stiffness_of_the_softest_long_wave_GPa"], "rows": ["21.0 | 1.79 THz at q = (0, 0.5, 0) | 11.7"]}, "path_PBEsol_strain_percent_and_stress_GPa": "0.0 0.0; 1.4 0.76; 3.5 1.89; 7.0 3.69; 10.5 5.33; 14.0 6.74; 17.5 7.84; 21.0 8.55; 24.5 8.75; 26.2 8.64; 28.0 8.28", "path_RPBE_strain_percent_and_stress_GPa": "0.0 0.0; 1.4 0.74; 3.5 1.84; 7.0 3.61; 10.5 5.22; 14.0 6.65; 17.5 7.76; 21.0 8.56; 24.5 8.95; 28.0 8.88; 31.5 8.11", "at_the_highest_stress_r2SCAN": {"space_group": "P2_1 (4)", "stresses_xx_yy_zz_yz_xz_xy_GPa_tension_positive": [0.01, 0.01, 0.01, 0.0, 9.08, 0.0], "bonds_in_the_cell_with_their_lengths_unstrained_and_here_ang": ["4 In–N: 2.16 to 2.19", "2 In–N: 2.17 to 2.17", "2 In–N: 2.16 to 2.16"], "structure": {"cell_ang": [[-0.936, 0.0, 3.159], [3.378, 0.0, 0.0], [0.0, 5.648, 0.0]], "atoms_ang": ["In 2.014 -0.018 1.009", "In 0.428 2.806 2.150", "N 2.095 2.147 0.946", "N 0.347 4.971 2.213"]}}, "gaps_there_on_HSE06's_mesh_eV": {"HSE06": 0.29, "r2SCAN": 0.1}, "run_times": ["r²SCAN relaxation of the crystal, in VASP (4 atoms): 453 s on 16 vCPUs (AMD EPYC).", "r²SCAN relaxations along the path, in VASP, 5 runs (4 atoms): 869 to 1,355 s each on 16 vCPUs (AMD EPYC).", "r²SCAN single point at the peak, and a trial of moments, in VASP (4 atoms): 665 s on 16 vCPUs (AMD EPYC).", "HSE06 single point at the peak, in VASP (4 atoms): 1,766 s on 32 vCPUs (AMD EPYC).", "r²SCAN single point at the peak, in VASP (4 atoms): 39 s on 16 vCPUs (AMD EPYC).", "r²SCAN phonons and stiffness of the unstrained crystal, in VASP (32 atoms): 7,114 s on 32 vCPUs (AMD EPYC).", "r²SCAN phonons and stiffness of the strained crystal, in VASP (32 atoms): 17,147 s on 32 vCPUs (AMD EPYC).", "PBEsol relaxation of the crystal, in VASP (4 atoms): 81 s on 16 vCPUs (AMD EPYC).", "PBEsol relaxations along the path, in VASP, 2 runs (4 atoms): 294 to 1,352 s each on 16 vCPUs (AMD EPYC).", "RPBE relaxation of the crystal, in VASP (4 atoms): 126 s on 16 vCPUs (AMD EPYC).", "RPBE relaxations along the path, in VASP (4 atoms): 1,221 s on 16 vCPUs (Intel Xeon)."]}